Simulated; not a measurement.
{"formula": "Ag2HgSiS4", "space_group": "Pmn2_1", "property": "phonon spectrum", "method": {"name": "harmonic phonons by finite displacements in r²SCAN", "program": "The DFT code for the forces and phonopy 4.13 for the interpolation, with our own scripts for the force constants and sums", "known_error": "In our tests of r²SCAN on insulators without moments, the highest optical frequency at Γ, without any longitudinal shift, was typically 1.3% from the measured one (91 crystals) and the entropy at 298 K 1.2% (62), with nine in ten within about 6 and 4%, but one soft polar mode was 30% too low."}, "notes": ["The force constants are from frozen waves at 8 distinct wavevectors, on a superlattice that is at least 13 Å across.", "The LO–TO splitting is from Born charges and ε∞ found by perturbation theory with r²SCAN.", "The optical frequencies at Γ are without the shift of the longitudinal modes.", "The sums over the modes are given whether or not the crystal survives to each temperature, and leave out anharmonicity and thermal expansion.", "An instability between the calculated wavevectors could be missed, as could a weak one to a uniform strain.", "The Debye temperature is that of a Debye spectrum with the same mean frequency, and can lie far from the usual one, which rests on the sound waves.", "The dispersion's lines are in the reciprocal axes of the conventional cell, and run from Γ up to the wave that doubles the primitive cell. A point with * is interpolated, which is least sure for the lowest branches, and can make a real mode imaginary. At ζ = 0 the longitudinal modes have their shift for that direction.", "Wavevectors q are in the reciprocal axes of the conventional cell.", "The values leave out spin–orbit coupling.", "The remaining notes are on the crystal's structure and ground state.", "r²SCAN puts Cu's and Ag's filled d levels too high, so such a compound's gap is typically 0.6 to 1.1 eV too narrow, and can close."], "structure": {"cell": {"a": 7.665, "b": 7.04, "c": 6.636}, "sites": [["Ag", "4b", 0.2412, 0.1707, 0], ["Hg", "2a", 0, 0.3673, 0.4858], ["Si", "2a", 0, 0.6756, 0.9825], ["S", "2a", 0, 0.3913, 0.8726], ["S", "2a", 0, 0.6852, 0.3037], ["S", "4b", 0.2252, 0.827, 0.8778]], "relaxed_in": "r²SCAN", "starting_structure": "a guess, made by putting other elements into another crystal's structure, and relaxing or resizing it with learned potentials"}, "values": {"has_imaginary_modes": false, "highest_frequency_cm-1": 534, "optical_frequencies_at_gamma_cm-1": [23, 27, 28, 31, 33, 38, 48, 51, 54, 60, 62, 68, 68, 72, 83, 119, 132, 147, 155, 170, 176, 184, 206, 208, 212, 221, 227, 245, 250, 260, 263, 264, 272, 277, 278, 285, 290, 386, 388, 474, 483, 485, 497, 505, 514], "highest_longitudinal_frequency_at_gamma_cm-1": 534, "frequencies_at_zone_boundary_cm-1": {"q = (0, 1/2, 0)": [20, 22, 25, 28, 31, 31, 32, 40, 41, 42, 48, 55, 62, 63, 67, 73, 78, 84, 133, 153, 160, 161, 161, 174, 185, 200, 202, 211, 222, 223, 250, 251, 252, 260, 261, 272, 277, 282, 287, 288, 386, 388, 475, 487, 490, 494, 499, 534], "q = (1/2, 1/2, 0)": [23, 23, 28, 28, 33, 33, 39, 39, 44, 44, 54, 54, 62, 62, 74, 74, 83, 83, 147, 147, 164, 164, 171, 171, 199, 199, 208, 208, 226, 226, 244, 244, 258, 258, 268, 268, 281, 281, 284, 284, 385, 385, 484, 484, 490, 490, 514, 514], "q = (1/2, 0, 1/2)": [24, 24, 30, 30, 33, 33, 38, 38, 42, 42, 57, 57, 58, 58, 70, 70, 88, 88, 158, 158, 165, 165, 176, 176, 203, 203, 208, 208, 224, 224, 248, 248, 252, 252, 269, 269, 276, 276, 282, 282, 386, 386, 487, 487, 494, 494, 515, 515], "q = (0, 0, 1/2)": [24, 24, 27, 27, 30, 30, 30, 30, 42, 42, 52, 52, 59, 59, 67, 67, 88, 88, 141, 141, 159, 159, 176, 176, 197, 197, 215, 215, 224, 224, 248, 248, 258, 258, 264, 264, 276, 276, 284, 284, 388, 388, 480, 480, 504, 504, 517, 517], "q = (0, 1/2, 1/2)": [24, 24, 27, 27, 30, 30, 34, 34, 40, 40, 52, 52, 63, 63, 64, 64, 94, 94, 154, 154, 162, 162, 177, 177, 196, 196, 217, 217, 222, 222, 240, 240, 257, 257, 266, 266, 276, 276, 282, 282, 388, 388, 482, 482, 501, 501, 516, 516], "q = (1/2, 1/2, 1/2)": [26, 26, 29, 29, 33, 33, 36, 36, 38, 38, 58, 58, 63, 63, 66, 66, 94, 94, 162, 162, 171, 171, 173, 173, 206, 206, 212, 212, 222, 222, 246, 246, 254, 254, 263, 263, 276, 276, 281, 281, 385, 385, 491, 491, 495, 495, 511, 511], "q = (1/2, 0, 0)": [27, 27, 30, 30, 33, 33, 37, 37, 47, 47, 53, 53, 62, 62, 68, 68, 81, 81, 148, 148, 157, 157, 165, 165, 201, 201, 206, 206, 224, 224, 251, 251, 261, 261, 265, 265, 282, 282, 286, 286, 385, 385, 483, 483, 498, 498, 511, 511]}, "dispersion_cm-1": {"(ζ, 0, 0)": {"ζ = 0": [0, 0, 0, 27, 27, 28, 31, 33, 38, 47, 51, 54, 60, 62, 68, 68, 73, 83, 132, 144, 147, 155, 170, 176, 184, 207, 208, 212, 221, 227, 245, 253, 260, 264, 265, 272, 277, 278, 285, 290, 386, 389, 483, 485, 497, 505, 508, 514], "ζ = 1/4*": [16, 17, 29, 30, 31, 33, 35, 37, 40, 46, 49, 54, 61, 62, 66, 68, 75, 83, 137, 146, 151, 159, 167, 175, 185, 204, 208, 213, 221, 226, 246, 253, 262, 263, 265, 268, 280, 281, 285, 289, 385, 387, 484, 485, 496, 502, 510, 511], "ζ = 1/2": [27, 27, 30, 30, 33, 33, 37, 37, 47, 47, 53, 53, 62, 62, 68, 68, 81, 81, 148, 148, 157, 157, 165, 165, 201, 201, 206, 206, 224, 224, 251, 251, 261, 261, 265, 265, 282, 282, 286, 286, 385, 385, 483, 483, 498, 498, 511, 511]}, "(0, ζ, 0)": {"ζ = 0": [0, 0, 0, 23, 27, 28, 31, 34, 38, 47, 51, 55, 60, 62, 68, 68, 72, 83, 119, 147, 150, 155, 170, 176, 184, 206, 208, 212, 221, 227, 245, 250, 260, 263, 264, 272, 278, 282, 286, 290, 386, 389, 474, 483, 485, 497, 505, 534], "ζ = 1/4*": [15, 16, 24, 27, 30, 31, 34, 36, 42, 45, 47, 54, 61, 64, 66, 68, 73, 84, 126, 150, 153, 158, 167, 179, 180, 204, 205, 212, 222, 224, 245, 251, 258, 260, 262, 272, 278, 282, 286, 290, 386, 389, 474, 485, 486, 497, 501, 534], "ζ = 1/2": [20, 22, 25, 28, 31, 31, 32, 40, 41, 42, 48, 55, 62, 63, 67, 73, 78, 84, 133, 153, 160, 161, 161, 174, 185, 200, 202, 211, 222, 223, 250, 251, 252, 260, 261, 272, 277, 282, 287, 288, 386, 388, 475, 487, 490, 494, 499, 534]}, "(0, 0, ζ)": {"ζ = 0": [0, 0, 0, 23, 27, 29, 31, 33, 39, 47, 51, 54, 61, 62, 68, 70, 72, 83, 119, 132, 155, 161, 172, 176, 184, 206, 208, 214, 221, 227, 245, 250, 260, 263, 264, 272, 277, 284, 285, 290, 386, 389, 474, 483, 496, 505, 514, 518], "ζ = 1/4*": [17, 18, 25, 27, 28, 31, 32, 36, 44, 47, 48, 52, 59, 62, 67, 70, 71, 87, 127, 142, 151, 163, 172, 182, 184, 204, 210, 218, 219, 227, 245, 252, 259, 260, 262, 270, 276, 280, 284, 288, 387, 389, 476, 483, 499, 506, 514, 518], "ζ = 1/2": [24, 24, 27, 27, 30, 30, 30, 30, 42, 42, 52, 52, 59, 59, 67, 67, 88, 88, 141, 141, 159, 159, 176, 176, 197, 197, 215, 215, 224, 224, 248, 248, 258, 258, 264, 264, 276, 276, 284, 284, 388, 388, 480, 480, 504, 504, 517, 517]}}, "density_of_states": {"bin_width_cm-1": 40, "percent_of_modes": [17, 17, 3, 5, 9, 11, 15, 5, 0, 4, 0, 1, 11, 1]}, "mean_frequency_cm-1": 198, "mean_frequency_by_element_cm-1": {"Ag": 68, "Hg": 52, "Si": 377, "S": 255}, "debye_temperature_of_the_mean_frequency_K": 380, "widest_gap_cm-1": 95, "branch_groups": [{"branches": 18, "range_cm-1": [0, 94], "kinetic_energy_percent": {"Ag": 59, "Hg": 31}}, {"branches": 12, "range_cm-1": [119, 227], "kinetic_energy_percent": {"S": 76, "Si": 13}}, {"branches": 10, "range_cm-1": [239, 290], "kinetic_energy_percent": {"S": 91}}, {"branches": 2, "range_cm-1": [385, 389], "kinetic_energy_percent": {"S": 99}}, {"branches": 6, "range_cm-1": [474, 534], "kinetic_energy_percent": {"Si": 63, "S": 37}}], "zero_point_energy_meV_per_atom": 36.9, "vibrational_free_energy_meV_per_atom": {"50 K": 35, "100 K": 29, "200 K": 5, "298 K": -28, "600 K": -173, "1000 K": -422}, "vibrational_entropy_J_per_K_mol_atoms": {"50 K": 8.3, "100 K": 16.3, "200 K": 28.4, "298 K": 37.0, "600 K": 53.4, "1000 K": 65.9}, "isochoric_heat_capacity_J_per_K_mol_atoms": {"50 K": 9.0, "100 K": 14.5, "200 K": 20.2, "298 K": 22.4, "600 K": 24.2, "1000 K": 24.7}, "isochoric_specific_heat_at_298_K_J_per_g_K": 0.313, "mean_on_site_force_constant_N_per_m": {"Ag": 46, "Hg": 61, "Si": 278, "S": 145}, "rms_displacement_along_one_axis_at_298_K_Å": {"Ag": 0.19, "Hg": 0.184, "Si": 0.108, "S": 0.133}, "rms_displacement_along_one_axis_at_0_K_Å": {"Ag": 0.057, "Hg": 0.049, "Si": 0.049, "S": 0.054}, "rms_displacement_by_axis_at_298_K_Å": {"Ag": {"a": 0.215, "b": 0.18, "c": 0.171}, "Hg": {"a": 0.184, "b": 0.186, "c": 0.181}, "Si": {"a": 0.105, "b": 0.11, "c": 0.108}, "S": {"a": 0.137, "b": 0.133, "c": 0.13}}}, "ground_state": {"method": "r²SCAN", "program": "dft", "energy_above_hull_meV_per_atom": 0, "magnetic_order": "none"}, "notes_on_the_results": {"notes": ["The zone's boundary is listed only where a wave doubles the cell. The softest mode there has 85% of its kinetic energy on Hg, and moves the atoms mostly along a. Hg moves furthest."]}, "run_times": {"this_property": ["r²SCAN single point, 119 runs: from 21 s (16 atoms, 192 k-points) to 2.0 min (32 atoms, 96 k-points) on 16 vCPUs (AMD EPYC), summing to 2.1 h.", "r²SCAN DFPT permittivity and Born charges with their ground state (16 atoms, 72 k-points, 294-point k-mesh for the density and further k-points of its own for the field's response): 2.4 min on 16 vCPUs (AMD EPYC).", "phonopy, phonon spectrum and thermal properties from given force constants (16 atoms): 3 s on 4 vCPUs (AMD EPYC).", "phonopy, phonon density of states from given force constants (16 atoms): 2 s on 4 vCPUs (AMD EPYC).", "phonopy, phonon dispersion from given force constants (16 atoms): 2 s on 4 vCPUs (AMD EPYC).", "Together these used 34 vCPU-hours."]}}